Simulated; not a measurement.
{"formula": "RaSr3Pd2O4F4", "space_group": "P4mm", "property": "orbital make-up of the electronic states", "method": {"name": "r²SCAN, with Löwdin's projections of the states", "program": "our DFT code", "known_error": "In our tests on 61 crystals, our DFT code and VASP agreed within 0.05 eV on a centre and 1 point on a share nine times in ten, but another choice of orbitals often changes a share by 10 to 60% of itself, and typically moves a centre by 0.1 eV, or by 0.3 for an early metal's d and 0.7 for a metal's p."}, "notes": ["Our DFT code projects the states on free atoms' orbitals, made orthogonal by Löwdin's method, and our own script averages over energy, so counts and shares are approximate.", "A shell's centre is the mean energy of the middle 80% of its filled states, over all its element's atoms, and its marks are the means around their 10% and 90% points. Its count includes its share of the bonds, so a formally empty shell has one too.", "What a shell has below the lowest energy that is counted, as in the 2s bands of N, O and F, is left out, so its count can be short.", "Energies are from the Fermi level, and states are counted down to −12 eV. A shell may have gaps between its marks, so its centre is a mean and needn't be a level. Weight in a distant band can pull a mark far out, and the centre too.", "Densities of states are of both spins, and are converged to about 5%, except beside narrow peaks and in dips. Those at the Fermi level are averaged over about 0.1 eV, so beside a steep edge they take in its tail.", "The rest of the states lies in shells that aren't named, such as most elements' outer s, or in no orbital, as between the atoms. Most metals' empty p shells aren't projected on, so their neighbours' counts and shares take in part of that weight.", "The empty d shells of Ra and Sr are projected on for the shares, and not for the counts.", "The d shells of Ra and Sr are wide enough to take in part of the neighbours' states, so their weight at the Fermi level can be too high.", "The values leave out spin–orbit coupling.", "The remaining notes are on the crystal's structure and ground state.", "Nearly all the compounds of Ra from which the hull is built are copies of like elements' compounds, so a missing competing phase is likelier than usual.", "Without a U, r²SCAN can turn an insulating oxide or halide with moments into a metal.", "r²SCAN can give a metal moments that are too large, or that the real one lacks, and can choose the wrong order."], "structure": {"cell": {"a": 4.08, "c": 13.301}, "sites": [["Ra", "1a", 0, 0, 0], ["Sr", "1a", 0, 0, 0.2818], ["Sr", "1b", 0.5, 0.5, 0.4977], ["Sr", "1b", 0.5, 0.5, 0.7603], ["Pd", "1a", 0, 0, 0.6251], ["Pd", "1b", 0.5, 0.5, 0.1412], ["O", "2c", 0.5, 0, 0.1582], ["O", "2c", 0.5, 0, 0.6308], ["F", "2c", 0.5, 0, 0.3919], ["F", "2c", 0.5, 0, 0.8678]], "relaxed_in": "r²SCAN", "starting_structure": "a guess, made by putting other elements into another crystal's structure, with its cell estimated from like compounds, by learned potentials and a fit to DFT's volumes"}, "values": {"filled_shells": {"Pd 4d": {"electrons_per_atom": 8.6, "centre_eV": -2.56, "lower_mark_eV": -5.3, "upper_mark_eV": -0.4}, "O 2p": {"electrons_per_atom": 5.1, "centre_eV": -2.91, "lower_mark_eV": -5.5, "upper_mark_eV": -0.5}, "F 2p": {"electrons_per_atom": 5.8, "centre_eV": -4.43, "lower_mark_eV": -5.0, "upper_mark_eV": -3.8}}, "states_at_the_fermi_level_per_eV_per_atom": 0.23, "mean_states_per_eV_per_atom_in_ranges_from_the_fermi_level": {"−1.5 to 0 eV": 0.5, "−0.3 to 0 eV": 0.57, "0 to 0.3 eV": 0.077, "0 to 1.5 eV": 0.085}, "shares_at_the_fermi_level_percent": {"Pd 4d": 51, "O 2p": 43, "Sr 4d": 2, "the rest": 3}, "states_at_the_fermi_level_per_eV_per_atom_of_its_element": {"Ra 6d": 0.015, "Sr 4d": 0.024, "Pd 4d": 0.8, "O 2p": 0.34, "F 2p": 0.003}}, "ground_state": {"method": "r²SCAN", "program": "our DFT code", "energy_above_hull_meV_per_atom": 73, "magnetic_order": "ferromagnetic", "kind_of_order_is_decided_in_this_method": false}, "notes_on_the_results": {"notes": ["Within 1.5 eV of the Fermi level the density of states, per eV and atom and averaged over about 0.1 eV, is highest (0.87) at −0.30 eV. It stays above half of that from −0.68 to −0.12 eV. Within 1.5 eV of the Fermi level it is lowest (0.038) at +0.25 eV."]}, "run_times": {"this_property": ["Our DFT code, r²SCAN single point with density of states, 2 runs (14 atoms, 243 k-points, 1,280-point k-mesh for the density of states, spin-polarised): 1.9 to 2.4 min each on 16 vCPUs (Intel Xeon).", "Of these, the runs added for the analysis of the shells (methods run: r²SCAN) used 38 vCPU-minutes.", "Of these, the runs added for the analysis of the Fermi level (methods run: r²SCAN) used 31 vCPU-minutes.", "A calculation may also rest on runs that weren't added for it."]}}